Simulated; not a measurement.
{"formula": "HfMnAu4", "space_group": "C2/m", "property": "plasma frequency and Fermi velocity", "method": {"name": "r²SCAN", "program": "The DFT code and BoltzTraP2 26.3.1", "known_error": "In our tests on 28 metals, its plasma frequencies missed the measured ones by 13% in the median and were mostly too high, most of all in the magnets Fe and FeSn, at 1.7 and 2.6 times the measured."}, "notes": ["BoltzTraP2 interpolated the bands from 516 irreducible k-points. The sums over the Fermi surface are at 300 K, without spin–orbit coupling. The plasma frequency is Drude's, unscreened. All electrons are taken to have one mean free path λ, which isn't calculated. Correlations that make electrons heavier are left out.", "These are the figures of the magnetic order that is given, and can change much with that order.", "The remaining notes are on the crystal's structure and ground state.", "r²SCAN can give a metal moments that are too large, or that the real one lacks, and can choose the wrong order."], "values": {"plasma_frequency_eV": 4.46, "rms_fermi_velocity_1e5_m_per_s": 6.56, "resistivity_times_mean_free_path_1e-16_ohm_m2": 17.3, "lowest_plasma_frequency_eV": 3.38, "highest_plasma_frequency_eV": 4.98, "resistivity_times_mean_free_path_along_best_axis_1e-16_ohm_m2": 14.2, "resistivity_times_mean_free_path_along_worst_axis_1e-16_ohm_m2": 27.6, "spin_polarisation_of_current_percent": 24}, "structure": {"cell": {"a": 9.353, "b": 3.511, "c": 6.949, "beta": 111.42}, "sites": [["Hf", "2a", 0, 0, 0], ["Mn", "2c", 0, 0, 0.5], ["Au", "4i", 0.3358, 0, 0.1707], ["Au", "4i", 0.338, 0, 0.6656]], "relaxed_in": "r²SCAN", "starting_structure": "a guess, made by putting other elements into another crystal's structure, and relaxing or resizing it with learned potentials"}, "ground_state": {"method": "r²SCAN", "program": "dft", "energy_above_hull_meV_per_atom": 0, "magnetic_order": "ferromagnetic"}, "notes_on_the_results": {"notes": ["The plasma frequency is 4.98 eV along c, 4.85 along b and 3.38 normal to the bc plane, with a root mean square of 4.46.", "The resistivity times λ is 14.2 × 10⁻¹⁶ Ω m² along c, 14.9 along b and 27.6 normal to the bc plane, with a harmonic mean of 17.3.", "The mean plasma frequency is 3.51 eV for the majority spin and 2.75 eV for the minority spin, which add in squares. In these sums the two spins have 0.19 and 0.12 states per eV and atom, with root-mean-square velocities of 6.57 and 6.53 × 10⁵ m/s. With one relaxation time, the current's spin polarisation is 24%, in favour of the majority spin."]}, "run_times": {"this_property": ["r²SCAN single point with band energies, 3 runs (6 atoms, 960 k-points, spin-polarised): from 25 s (bands at 209 k-points) to 32 s (bands at 516 k-points) on 16 vCPUs (AMD EPYC), summing to 83 s.", "BoltzTraP2, band interpolation and Boltzmann transport, 2 runs (6 atoms): 12 s (5 bands, 209 irreducible k-points) and 12 s (6 bands, 516 irreducible k-points) on 4 vCPUs (AMD EPYC).", "Together these used 24 vCPU-minutes."]}}